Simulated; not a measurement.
{"material": "P6₃/mmc Pt₂B(0001) on Pnma YScO₃(001)", "family": "metals on semiconductors and insulators", "design": {"substrate": "YScO3", "film": "Pt2B", "fit": 1}, "method": "One abrupt interface between two stoichiometric slabs in vacuum, at 0 K, with the film strained to the substrate. Indices are on the axes of each space group's standard setting. Each crystal was relaxed beforehand in r²SCAN+rVV10 in VASP. The learned potential PET-MAD ranked its faces and endings, and with D3 chose the arrangement, and but for magnetic metals and some other magnets set the film's thinning and inner displacements and each slab's far face, which DFT holds as they are. r²SCAN+rVV10 in our DFT code (PAW, 480 eV, dipole correction) relaxed up to 6 Å on each side of the interface, and the same atoms of each slab alone, for up to three pairs of endings. The values are those of the pair with the highest work of separation less the cost of its two cuts, which is the potential's less what the bare slabs gain in DFT. Band edges are those of the unstrained bulk crystals in HSE06, plus any spin–orbit shift from r²SCAN in VASP, lined up by the atoms' potentials in each slab's middle, and followed to the interface along any field there.", "check_against_measurements": {"summary": "The barriers were compared with published measurements on 249 pairs, whatever face was measured and with a pair's two barriers related by its measured gap, and were 0.45 eV off for electrons and 0.53 for holes (root mean square), with the largest misses on wide gaps. Their differences between two substrates under one metal beat predicting none, though for electrons only narrowly without the gaps of over 5 eV, but those between two metals on one substrate didn't: they were 0.44 eV off against 0.38, though 70% of those measured at 0.2 eV or more had the right sign. The works were compared with those of 62 pairs, mostly from liquid drops on ceramics or glass and then raised by 28% (the median by which the solid metals' calculated surface energies exceed their liquids' measured surface tensions), and were 0.76 J/m² too high on average, most of all on nitrides, SiC and diamond, and their differences were worse than predicting none (1.04 against 0.54 J/m²). The dipole is unchecked. Where two metals' barriers were calculated to differ by 0.65 eV or more, the measured difference was typically a third of that, so a ranking of metals is the calculation's, and may not hold in real contacts. The 25 electron barriers that were calculated at 0.6 eV or less, with 1.5 eV or more for holes, were 0.5 eV too low on average. About a fifth of the library was added after this comparison: most of its magnets, ordered alloys and semimetals, every crystal of over 24 atoms, and those with Pr, Nd or a noble gas. Eleven electron barriers with those metals, seven of them Cr's, were then 0.77 eV off, or 0.43 without Cr on BN, which was 2.2 eV too low. Three more were stopped unfinished.", "properties": {"electron barrier": {"bar": "missed, with an error in a change of substrate of 0.63 eV, against a bar of 0.40 and 1.31 for predicting no change", "least_change_taken_as_resolved": "0.65 eV"}, "hole barrier": {"bar": "missed, with an error in a change of substrate of 0.80 eV, against a bar of 0.40 and 1.71 for predicting no change", "least_change_taken_as_resolved": "0.8 eV"}}, "failed": {"a barrier's change between two metals on one substrate": "an error of 0.44 eV, against a bar of 0.40 and 0.38 for predicting no change", "work of separation": "an error in a change of 1.04 J/m², against a bar of 0.45 and 0.54 for predicting no change"}}, "known_limit": "Against measurements of liquid metals on crystals with a gap, this method's works of separation did worse than predicting no change. They are those of ideal, clean faces, and can be many times the measured ones, above all on diamond, SiC and nitrides.", "warnings": ["Nothing tests how far the two crystals would react in time, or whether this interface could be grown. Other faces, endings or oxygen contents can give very different values."], "substrate": {"formula": "YScO3", "space_group": "Pnma", "lattice_lengths_A": [5.715, 7.888, 5.417], "face": "(001)", "cells_in_the_ending": 1, "outer_planes_before_relaxing": "O₂, O at 0.3 Å, Y₂Sc₂ at 1.0 Å, O at 1.7 Å", "on_the_relaxed_bare_face": "each element's outermost atom lies at a depth of 0.0 Å for O, 0.7 Å for Y and 0.8 Å for Sc", "hse06_gap_eV": 6.3, "r2scan_rvv10_gap_without_spin_orbit_coupling_eV": 5.03, "spin_orbit_coupling_included": true, "bare_ionisation_energy_eV": 6.72, "bare_electron_affinity_eV": 0.42}, "film": {"formula": "Pt2B", "space_group": "P6_3/mmc", "lattice_lengths_A": [2.923, 2.923, 10.326], "face": "(0001)", "cells_in_the_ending": 1, "outer_planes_before_relaxing": "Pt, B at 1.4 Å, Pt at 2.8 Å", "on_the_relaxed_bare_face": "each element's outermost atom lies at a depth of 0.0 Å for Pt and 1.3 Å for B", "note": "The lattice lengths are the unstrained crystal's, and the bare levels the strained film's.", "bare_work_function_eV": 5.38}, "fit": "12 cells of Pt₂B(0001) on 2 of YScO₃(001), with [11-20] along [100], in 90.2 Å² and 248 atoms; the film is strained by +3.9% and −2.2% in the plane and −0.7% along its normal", "values": {"electron_barrier_eV": 3.22, "hole_barrier_eV": 3.08, "work_of_separation_J_per_m2": 1.94, "shortest_distance_across_A": 2.07, "interface_dipole_eV": 1.74}, "standard_errors": {}, "definitions": {"electron_barrier_eV": "The substrate's conduction edge less the Fermi level.", "hole_barrier_eV": "The Fermi level less the substrate's valence edge.", "work_of_separation_J_per_m2": "The energy to part the interface into two relaxed slabs, with the film still strained.", "shortest_distance_across_A": "The shortest distance between an atom of the substrate and one of the film.", "interface_dipole_eV": "How far joining raises the film's levels against the substrate's, from where a common vacuum level puts them."}, "search": ["the learned potential PET-MAD, with D3's dispersion, relaxed 32 placings, and has a work of separation of 1.87 J/m² for this one", "YScO₃ ends, before relaxing and in one cell of its face, in O₂, O at 0.3 Å, Y₂Sc₂ at 1.0 Å, O at 1.7 Å", "Pt₂B ends, before relaxing and in one cell of its face, in Pt, B at 1.4 Å, Pt at 2.8 Å"], "other_endings": [], "bonding": "shortest distance across 2.07 Å (Pt–O, the film's atom first); contacts within 1.17 times their covalent radii and 0.7 Å of both atoms' shortest: Pt–O 6.7 per nm² at 2.07–2.13 Å, Pt–Sc 4.4 per nm² at 2.93–3.22 Å, Pt–Y 4.4 per nm² at 2.96–3.19 Å", "structure": {"cell_A": [[5.715, 0.0, 0.0], [0.0, 15.777, 0.0], [0.0, 0.0, 46.08]], "symbols": "O O O Y Sc Sc Y O O O O O O Y Sc Sc Y O O O O O O Y Sc Sc Y O O O O O O Y Sc Sc Y O O O O O O Y Sc Sc Y O O O O O O Y Sc Sc Y O O O O O O Y Sc Sc Y O O O O O O Y Sc Sc Y O O O O O O Y Sc Sc Y O O O O O O Y Sc Sc Y O O O O O O Y Sc Sc Y O O O O O O Y Sc Sc Y O O O O O O Y Sc Sc Y O O O O O O Y Sc Sc Y O O O Pt B Pt Pt B Pt Pt B Pt Pt B Pt Pt B Pt Pt B Pt Pt B Pt Pt B Pt Pt B Pt Pt B Pt Pt B Pt Pt B Pt Pt B Pt Pt B Pt Pt B Pt Pt B Pt Pt B Pt Pt B Pt Pt B Pt Pt B Pt Pt B Pt Pt B Pt Pt B Pt Pt B Pt Pt B Pt Pt B Pt Pt B Pt Pt B Pt Pt B Pt Pt B Pt Pt B Pt Pt B Pt Pt B Pt Pt B Pt Pt B Pt Pt B Pt", "substrate_atoms": 140, "positions_from_the_learned_potential_A": [[2.09, 3.76, 6.69], [2.09, 0.18, 6.7], [0.33, 5.92, 6.96], [3.08, 1.97, 7.43], [0.22, 15.74, 7.48], [0.22, 3.98, 7.48], [2.61, 5.92, 7.46], [5.35, 1.97, 7.73], [4.06, 4.49, 8.55], [4.07, 7.34, 8.55], [1.08, 4.36, 9.24], [1.09, 7.46, 9.24], [2.53, 1.97, 9.51], [5.36, 5.91, 10.02], [2.9, 15.76, 10.18], [2.9, 3.96, 10.18], [0.38, 1.97, 10.29], [3.2, 5.92, 10.89], [4.61, 3.38, 11.22], [4.61, 0.57, 11.22], [1.76, 3.41, 11.86], [1.76, 0.53, 11.86], [0.33, 5.92, 12.18], [3.22, 1.97, 12.78], [0.0, 0.0, 12.88], [0.0, 3.94, 12.88], [2.49, 5.92, 12.98], [5.39, 1.97, 13.58], [3.96, 4.48, 13.91], [3.96, 7.36, 13.91], [1.1, 4.48, 14.56], [1.1, 7.36, 14.56], [2.53, 1.97, 14.89], [5.35, 5.92, 15.49], [2.86, 0.0, 15.59], [2.86, 3.94, 15.59], [0.36, 1.97, 15.69], [3.18, 5.92, 16.29], [4.61, 3.41, 16.62], [4.61, 0.53, 16.62], [1.76, 3.41, 17.27], [1.76, 0.53, 17.27], [0.33, 5.92, 17.6], [3.22, 1.97, 18.2], [0.0, 0.0, 18.3], [0.0, 3.94, 18.3], [2.49, 5.92, 18.4], [5.39, 1.97, 19.0], [3.96, 4.48, 19.32], [3.96, 7.36, 19.32], [1.11, 4.46, 19.99], [1.11, 7.33, 19.96], [2.55, 1.97, 20.32], [5.35, 5.92, 20.89], [2.87, 0.01, 20.99], [2.87, 3.93, 20.99], [0.38, 1.97, 21.1], [3.17, 5.91, 21.65], [4.67, 3.44, 22.0], [4.67, 0.5, 21.99], [1.77, 3.44, 22.71], [1.77, 0.5, 22.71], [0.32, 5.92, 23.06], [3.23, 1.97, 23.65], [0.0, 15.76, 23.71], [0.0, 3.95, 23.71], [2.51, 5.86, 23.72], [5.5, 1.97, 24.28], [3.86, 4.26, 24.43], [3.62, 7.59, 24.38], [2.09, 11.65, 6.69], [2.09, 8.07, 6.7], [0.33, 13.8, 6.96], [3.08, 9.86, 7.43], [0.22, 7.85, 7.48], [0.22, 11.87, 7.48], [2.61, 13.81, 7.46], [5.35, 9.86, 7.73], [4.06, 12.37, 8.55], [4.07, 15.23, 8.55], [1.08, 12.25, 9.24], [1.09, 15.35, 9.24], [2.53, 9.86, 9.51], [5.36, 13.8, 10.02], [2.9, 7.87, 10.18], [2.9, 11.85, 10.18], [0.38, 9.86, 10.29], [3.2, 13.8, 10.89], [4.61, 11.26, 11.22], [4.61, 8.46, 11.22], [1.76, 11.3, 11.86], [1.76, 8.42, 11.86], [0.33, 13.8, 12.18], [3.22, 9.86, 12.78], [0.0, 7.89, 12.88], [0.0, 11.83, 12.88], [2.49, 13.8, 12.98], [5.39, 9.86, 13.58], [3.96, 12.36, 13.91], [3.96, 15.24, 13.91], [1.1, 12.36, 14.56], [1.1, 15.24, 14.56], [2.53, 9.86, 14.89], [5.35, 13.8, 15.49], [2.86, 7.89, 15.59], [2.86, 11.83, 15.59], [0.36, 9.86, 15.69], [3.18, 13.8, 16.29], [4.61, 11.3, 16.62], [4.61, 8.42, 16.62], [1.76, 11.3, 17.27], [1.76, 8.42, 17.27], [0.33, 13.8, 17.6], [3.22, 9.86, 18.2], [0.0, 7.89, 18.3], [0.0, 11.83, 18.3], [2.49, 13.8, 18.4], [5.39, 9.86, 19.0], [3.96, 12.36, 19.32], [3.96, 15.24, 19.32], [1.11, 12.39, 19.96], [1.11, 15.26, 19.98], [2.51, 9.86, 20.31], [5.35, 13.8, 20.88], [2.83, 7.9, 21.0], [2.83, 11.82, 21.0], [0.32, 9.86, 21.13], [3.17, 13.81, 21.65], [4.59, 11.35, 21.99], [4.6, 8.36, 21.98], [1.6, 11.28, 22.65], [1.6, 8.43, 22.65], [0.32, 13.8, 23.06], [3.01, 9.86, 23.71], [5.58, 7.88, 23.71], [5.57, 11.84, 23.71], [2.51, 13.87, 23.73], [5.21, 9.86, 24.32], [3.61, 12.12, 24.38], [3.86, 15.48, 24.43], [4.59, 4.58, 39.39], [3.16, 3.65, 38.07], [4.59, 4.57, 36.63], [3.15, 3.6, 34.28], [4.58, 4.54, 32.9], [3.15, 3.61, 31.53], [4.51, 4.6, 29.13], [3.02, 3.65, 27.88], [4.4, 4.59, 26.42], [0.3, 7.2, 39.39], [4.59, 6.28, 38.07], [0.3, 7.2, 36.63], [4.58, 6.23, 34.28], [0.3, 7.17, 32.9], [4.58, 6.24, 31.53], [0.36, 7.2, 29.22], [4.7, 6.3, 27.79], [0.48, 7.2, 26.47], [1.73, 4.58, 39.39], [0.3, 3.65, 38.07], [1.73, 4.57, 36.63], [0.3, 3.6, 34.28], [1.73, 4.54, 32.9], [0.3, 3.61, 31.53], [1.66, 4.6, 29.22], [0.19, 3.7, 27.79], [1.57, 4.58, 26.46], [3.16, 7.2, 39.39], [1.73, 6.28, 38.07], [3.16, 7.2, 36.63], [1.73, 6.23, 34.28], [3.15, 7.17, 32.9], [1.73, 6.24, 31.53], [3.22, 7.23, 29.1], [1.84, 6.27, 27.81], [3.35, 7.32, 26.41], [4.59, 9.83, 39.39], [3.16, 8.9, 38.07], [4.59, 9.83, 36.63], [3.15, 8.86, 34.28], [4.58, 9.8, 32.9], [3.15, 8.86, 31.53], [4.72, 9.87, 29.13], [3.29, 8.98, 27.86], [4.89, 9.86, 26.43], [0.3, 12.46, 39.39], [4.59, 11.53, 38.07], [0.3, 12.46, 36.63], [4.58, 11.49, 34.28], [0.3, 12.42, 32.9], [4.58, 11.49, 31.53], [0.37, 12.52, 29.23], [4.76, 11.58, 27.85], [0.47, 12.51, 26.46], [1.73, 9.83, 39.39], [0.3, 8.9, 38.07], [1.73, 9.83, 36.63], [0.3, 8.86, 34.28], [1.73, 9.8, 32.9], [0.3, 8.86, 31.53], [1.83, 9.86, 29.25], [0.49, 8.87, 27.86], [1.94, 9.84, 26.51], [3.16, 12.46, 39.39], [1.73, 11.53, 38.07], [3.16, 12.46, 36.63], [1.73, 11.49, 34.28], [3.15, 12.42, 32.9], [1.73, 11.49, 31.53], [3.22, 12.48, 29.12], [1.79, 11.54, 27.84], [3.31, 12.37, 26.42], [4.59, 15.09, 39.39], [3.16, 14.16, 38.07], [4.59, 15.09, 36.63], [3.15, 14.12, 34.28], [4.58, 15.05, 32.9], [3.15, 14.12, 31.53], [4.51, 15.13, 29.12], [3.02, 14.15, 27.8], [4.36, 15.13, 26.43], [0.3, 1.95, 39.39], [4.59, 1.02, 38.07], [0.3, 1.94, 36.63], [4.58, 0.98, 34.28], [0.3, 1.91, 32.9], [4.58, 0.98, 31.53], [0.19, 2.0, 29.09], [4.43, 1.07, 27.84], [0.12, 1.95, 26.37], [1.73, 15.09, 39.39], [0.3, 14.16, 38.07], [1.73, 15.09, 36.63], [0.3, 14.12, 34.28], [1.73, 15.05, 32.9], [0.3, 14.12, 31.53], [1.66, 15.12, 29.2], [0.19, 14.2, 27.8], [1.52, 15.11, 26.44], [3.16, 1.95, 39.39], [1.73, 1.02, 38.07], [3.16, 1.94, 36.63], [1.73, 0.98, 34.28], [3.15, 1.91, 32.9], [1.73, 0.98, 31.53], [3.04, 1.96, 29.28], [1.58, 1.03, 27.84], [2.95, 1.98, 26.57]], "relaxed_positions_A": [[2.09, 3.76, 6.69], [2.09, 0.18, 6.7], [0.33, 5.92, 6.96], [3.08, 1.97, 7.43], [0.22, 15.74, 7.48], [0.22, 3.98, 7.48], [2.61, 5.92, 7.46], [5.35, 1.97, 7.73], [4.06, 4.49, 8.55], [4.07, 7.34, 8.55], [1.08, 4.36, 9.24], [1.09, 7.46, 9.24], [2.53, 1.97, 9.51], [5.36, 5.91, 10.02], [2.9, 15.76, 10.18], [2.9, 3.96, 10.18], [0.38, 1.97, 10.29], [3.2, 5.92, 10.89], [4.61, 3.38, 11.22], [4.61, 0.57, 11.22], [1.76, 3.41, 11.86], [1.76, 0.53, 11.86], [0.33, 5.92, 12.18], [3.22, 1.97, 12.78], [0.0, 0.0, 12.88], [0.0, 3.94, 12.88], [2.49, 5.92, 12.98], [5.39, 1.97, 13.58], [3.96, 4.48, 13.91], [3.96, 7.36, 13.91], [1.1, 4.48, 14.56], [1.1, 7.36, 14.56], [2.53, 1.97, 14.89], [5.35, 5.92, 15.49], [2.86, 0.0, 15.59], [2.86, 3.94, 15.59], [0.36, 1.97, 15.69], [3.18, 5.92, 16.29], [4.61, 3.41, 16.62], [4.61, 0.53, 16.62], [1.76, 3.41, 17.27], [1.76, 0.53, 17.27], [0.33, 5.92, 17.6], [3.22, 1.97, 18.2], [0.0, 0.0, 18.3], [0.0, 3.94, 18.3], [2.49, 5.92, 18.4], [5.39, 1.97, 19.0], [3.96, 4.48, 19.32], [3.96, 7.36, 19.32], [1.11, 4.46, 19.98], [1.11, 7.33, 19.95], [2.55, 1.97, 20.31], [5.35, 5.92, 20.89], [2.87, 0.01, 20.99], [2.88, 3.93, 20.99], [0.39, 1.97, 21.1], [3.18, 5.91, 21.65], [4.67, 3.44, 22.01], [4.67, 0.51, 22.0], [1.78, 3.44, 22.7], [1.78, 0.51, 22.7], [0.33, 5.92, 23.05], [3.25, 1.98, 23.66], [0.01, 15.76, 23.71], [0.01, 3.96, 23.71], [2.52, 5.84, 23.72], [5.5, 1.97, 24.3], [3.87, 4.26, 24.43], [3.63, 7.58, 24.39], [2.09, 11.65, 6.69], [2.09, 8.07, 6.7], [0.33, 13.8, 6.96], [3.08, 9.86, 7.43], [0.22, 7.85, 7.48], [0.22, 11.87, 7.48], [2.61, 13.81, 7.46], [5.35, 9.86, 7.73], [4.06, 12.37, 8.55], [4.07, 15.23, 8.55], [1.08, 12.25, 9.24], [1.09, 15.35, 9.24], [2.53, 9.86, 9.51], [5.36, 13.8, 10.02], [2.9, 7.87, 10.18], [2.9, 11.85, 10.18], [0.38, 9.86, 10.29], [3.2, 13.8, 10.89], [4.61, 11.26, 11.22], [4.61, 8.46, 11.22], [1.76, 11.3, 11.86], [1.76, 8.42, 11.86], [0.33, 13.8, 12.18], [3.22, 9.86, 12.78], [0.0, 7.89, 12.88], [0.0, 11.83, 12.88], [2.49, 13.8, 12.98], [5.39, 9.86, 13.58], [3.96, 12.36, 13.91], [3.96, 15.24, 13.91], [1.1, 12.36, 14.56], [1.1, 15.24, 14.56], [2.53, 9.86, 14.89], [5.35, 13.8, 15.49], [2.86, 7.89, 15.59], [2.86, 11.83, 15.59], [0.36, 9.86, 15.69], [3.18, 13.8, 16.29], [4.61, 11.3, 16.62], [4.61, 8.42, 16.62], [1.76, 11.3, 17.27], [1.76, 8.42, 17.27], [0.33, 13.8, 17.6], [3.22, 9.86, 18.2], [0.0, 7.89, 18.3], [0.0, 11.83, 18.3], [2.49, 13.8, 18.4], [5.39, 9.86, 19.0], [3.96, 12.36, 19.32], [3.96, 15.24, 19.32], [1.11, 12.39, 19.96], [1.11, 15.26, 19.98], [2.52, 9.86, 20.3], [5.35, 13.8, 20.89], [2.83, 7.91, 21.0], [2.83, 11.82, 21.0], [0.33, 9.86, 21.13], [3.17, 13.81, 21.65], [4.6, 11.35, 21.99], [4.6, 8.37, 21.99], [1.6, 11.27, 22.65], [1.61, 8.44, 22.65], [0.32, 13.8, 23.05], [3.02, 9.86, 23.72], [5.58, 7.88, 23.7], [5.57, 11.84, 23.71], [2.52, 13.89, 23.72], [5.19, 9.86, 24.34], [3.62, 12.14, 24.39], [3.86, 15.48, 24.43], [4.57, 4.63, 39.43], [3.14, 3.7, 38.11], [4.57, 4.62, 36.67], [3.13, 3.66, 34.32], [4.56, 4.59, 32.94], [3.13, 3.66, 31.57], [4.47, 4.61, 29.14], [2.98, 3.66, 27.92], [4.35, 4.55, 26.43], [0.28, 7.26, 39.43], [4.57, 6.33, 38.11], [0.28, 7.25, 36.67], [4.56, 6.29, 34.32], [0.28, 7.22, 32.94], [4.56, 6.29, 31.57], [0.36, 7.18, 29.25], [4.67, 6.29, 27.81], [0.47, 7.21, 26.5], [1.71, 4.63, 39.43], [0.28, 3.7, 38.11], [1.71, 4.62, 36.67], [0.28, 3.66, 34.32], [1.71, 4.59, 32.94], [0.28, 3.66, 31.57], [1.62, 4.6, 29.25], [0.17, 3.69, 27.81], [1.52, 4.59, 26.48], [3.14, 7.26, 39.43], [1.71, 6.33, 38.11], [3.14, 7.25, 36.67], [1.71, 6.29, 34.32], [3.13, 7.22, 32.94], [1.71, 6.29, 31.57], [3.21, 7.25, 29.12], [1.83, 6.27, 27.84], [3.35, 7.3, 26.42], [4.57, 9.89, 39.43], [3.14, 8.96, 38.11], [4.57, 9.88, 36.67], [3.13, 8.92, 34.32], [4.56, 9.85, 32.94], [3.13, 8.92, 31.57], [4.75, 9.86, 29.15], [3.3, 8.98, 27.87], [4.87, 9.86, 26.44], [0.28, 12.52, 39.43], [4.57, 11.59, 38.11], [0.28, 12.51, 36.67], [4.56, 11.54, 34.32], [0.28, 12.48, 32.94], [4.56, 11.55, 31.57], [0.37, 12.52, 29.26], [4.74, 11.57, 27.87], [0.46, 12.51, 26.5], [1.71, 9.89, 39.43], [0.28, 8.96, 38.11], [1.71, 9.88, 36.67], [0.28, 8.92, 34.32], [1.71, 9.85, 32.94], [0.28, 8.92, 31.57], [1.84, 9.86, 29.28], [0.49, 8.86, 27.9], [1.93, 9.84, 26.54], [3.14, 12.52, 39.43], [1.71, 11.59, 38.11], [3.14, 12.51, 36.67], [1.71, 11.54, 34.32], [3.13, 12.48, 32.94], [1.71, 11.55, 31.57], [3.22, 12.47, 29.13], [1.8, 11.54, 27.86], [3.31, 12.39, 26.43], [4.57, 15.15, 39.43], [3.14, 14.22, 38.11], [4.57, 15.14, 36.67], [3.13, 14.17, 34.32], [4.56, 15.11, 32.94], [3.13, 14.18, 31.57], [4.47, 15.12, 29.13], [2.99, 14.15, 27.82], [4.29, 15.16, 26.44], [0.28, 2.0, 39.43], [4.57, 1.07, 38.11], [0.28, 2.0, 36.67], [4.56, 1.03, 34.32], [0.28, 1.96, 32.94], [4.56, 1.03, 31.57], [0.13, 1.99, 29.12], [4.37, 1.06, 27.87], [0.07, 1.96, 26.39], [1.71, 15.15, 39.43], [0.28, 14.22, 38.11], [1.71, 15.14, 36.67], [0.28, 14.17, 34.32], [1.71, 15.11, 32.94], [0.28, 14.18, 31.57], [1.63, 15.1, 29.23], [0.16, 14.2, 27.83], [1.47, 15.12, 26.45], [3.14, 2.0, 39.43], [1.71, 1.07, 38.11], [3.14, 2.0, 36.67], [1.71, 1.03, 34.32], [3.13, 1.96, 32.94], [1.71, 1.03, 31.57], [2.98, 1.96, 29.31], [1.53, 1.01, 27.87], [2.91, 1.99, 26.6]], "largest_force_eV_per_A": 0.028}, "run_times": ["structure search with the learned potential PET-MAD and D3 (248 atoms): 319 s on 16 vCPUs (AMD EPYC).", "r²SCAN+rVV10 potentials and edges of a bulk crystal in our DFT code (20 atoms): 13 s on 16 vCPUs (AMD EPYC).", "HSE06 band edges of a bulk crystal in our DFT code (20 atoms): 14 s on 60 vCPUs (AMD EPYC).", "r²SCAN+rVV10 relaxation of a slab in our DFT code, 3 runs (108 to 248 atoms): 172 to 3,647 s each on 16 vCPUs (Intel Xeon).", "r²SCAN+rVV10 single point of a slab in our DFT code (248 atoms): 760 s on 60 vCPUs (Intel Xeon).", "r²SCAN+rVV10 single point of a slab in our DFT code, 2 runs (108 to 140 atoms): 155 to 160 s each on 16 vCPUs (Intel Xeon)."]}